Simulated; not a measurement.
{"title": "Ti dissolved in IrAl", "series": ["Guests in IrAl, on the Al site", "Guests in IrAl, on the Ir site", "Ti in intermetallic compounds, on a host atom's site"], "method": "Plane-wave PAW DFT in our DFT code, in a neutral periodic cell of the ideal crystal, of fixed size, at 0 K, with no zero-point energy or spin–orbit coupling. The learned potential PET-OMat-S 1.0 proposed starting structures, and gives none of the values. r²SCAN relaxed them with quicker settings: a 2×2×2 k-mesh, a smearing of 0.2 eV, coarser grids, larger cores for a host's late metals, and plane waves that fade out around 390 eV. r²SCAN's energies are single points at those structures, on a 5×5×5 mesh (interpolated from a coarser one) with that cutoff at 570 eV and a search for lower electronic and magnetic states, and are extrapolated from a smearing of 0.1 eV to none. PBEsol, RPBE and optB86b-vdW gave single points on the coarse mesh, with spin only where r²SCAN has moments and with those structures stretched to each one's own lattice, and take r²SCAN's correction for the mesh.", "definitions": "A solution energy is that of putting one guest atom in the crystal, and is positive where that costs energy. The guest comes from hexagonal close-packed Ti. A removed host atom joins its own pure element (face-centred cubic Ir; face-centred cubic Al), so energies for different sites aren't for one equilibrium. A relaxation volume is by how much the defect would swell a free crystal, from the cell's pressure. The strain energy is roughly what that swelling would take off the solution energy, and hasn't been taken off.", "known_errors": "These solution energies haven't been checked against measurements. In tests, a final mesh 1.6 times as dense moved 9 solution energies by 0.03 eV on average (0.9% of their size, and 0.06 eV at most). Cells of twice the size moved 15 solution energies by 0.05 eV on average (1.4% of their size, and 0.19 eV at most). VASP in our DFT code's place moved 9 solution energies by 0.01 eV on average (0.3% of their size, and 0.03 eV at most).", "host": {"name": "IrAl", "structure": "CsCl type", "space_group": "Pm-3m (221)", "r²SCAN lattice constants, Å": [2.994, 2.994, 2.994], "r²SCAN bulk modulus, GPa": 250, "supercell": "108 sites, at least 12.7 Å from their images", "formation energy, eV per atom": {"r²SCAN": -1.04, "PBEsol": -0.93, "RPBE": -0.92, "optB86b-vdW": -0.93}, "r²SCAN mean Bader charges, e": {"Ir": -2.33, "Al": 2.33}}, "sites": {"on the Ir site": {"solution energy, eV": {"against pure Ir": {"r²SCAN": 1.37, "PBEsol": 1.45, "RPBE": 1.4, "optB86b-vdW": 1.41}}, "agreement": "r²SCAN, PBEsol, RPBE and optB86b-vdW put it from 1.37 to 1.45 eV, a spread of 6% of r²SCAN's value.", "in r²SCAN": {"guest's nearest atoms' distances, Å": {"Al": [2.62, 2.62, 2.62, 2.62, 2.62, 2.62, 2.62, 2.62], "Ir": [3.0, 3.0, 3.01, 3.01, 3.01, 3.01]}, "guest's Bader charge, e": 0.78, "guest's Bader volume, Å³": 11.1, "guest's moment, μB": 1.57, "relaxation volume, Å³": 3.6, "those distances in the perfect crystal, Å": {"Al": [2.59, 2.59, 2.59, 2.59, 2.59, 2.59, 2.59, 2.59], "Ir": [2.99, 2.99, 2.99, 2.99, 2.99, 2.99]}, "guest's distance from the site, Å": 0.0, "largest move of a host atom, Å": 0.02, "strain energy of the fixed cell, eV": 0.01, "atoms around the guest (x y z from it, Å)": "Al -1.51 1.51 -1.51; Al 1.51 1.51 -1.51; Al -1.51 1.51 1.51; Al -1.51 -1.51 -1.51; Al 1.51 -1.51 -1.51; Al -1.51 -1.51 1.51; Al 1.51 -1.51 1.51; Al 1.51 1.51 1.51; Ir 0.00 0.00 -3.00; Ir 0.00 3.00 0.00; Ir 3.01 0.00 0.00; Ir 0.00 0.00 3.01; Ir -3.01 0.00 0.00; Ir 0.00 -3.01 0.00"}}, "on the Al site": {"solution energy, eV": {"against pure Al": {"r²SCAN": 0.21, "PBEsol": 0.15, "RPBE": 0.13, "optB86b-vdW": 0.09}}, "agreement": "r²SCAN, PBEsol, RPBE and optB86b-vdW put it from 0.09 to 0.21 eV, a spread of 57% of r²SCAN's value.", "in r²SCAN": {"guest's nearest atoms' distances, Å": {"Ir": [2.61, 2.61, 2.61, 2.61, 2.61, 2.61, 2.61, 2.61], "Al": [3.0, 3.0, 3.01, 3.01, 3.01, 3.01]}, "guest's Bader charge, e": 1.61, "guest's Bader volume, Å³": 8.1, "guest's moment, μB": 0.0, "relaxation volume, Å³": 3.6, "those distances in the perfect crystal, Å": {"Ir": [2.59, 2.59, 2.59, 2.59, 2.59, 2.59, 2.59, 2.59], "Al": [2.99, 2.99, 2.99, 2.99, 2.99, 2.99]}, "guest's distance from the site, Å": 0.0, "largest move of a host atom, Å": 0.01, "strain energy of the fixed cell, eV": 0.01, "atoms around the guest (x y z from it, Å)": "Ir 1.50 -1.50 -1.51; Ir -1.50 1.50 1.51; Ir -1.50 -1.50 -1.51; Ir -1.50 -1.50 1.50; Ir 1.50 -1.51 1.50; Ir 1.50 1.51 -1.51; Ir -1.50 1.51 -1.51; Ir 1.51 1.51 1.51; Al 0.00 0.00 3.00; Al 0.00 0.00 -3.00; Al 0.00 -3.01 0.00; Al -3.01 0.00 0.00; Al 3.01 0.00 0.00; Al 0.00 3.01 0.00"}}}, "notes_on_the_results": {"doubts": ["In r²SCAN this ideal crystal would gain by forming vacancies at any chemical potentials, so a real one probably differs from it, and nothing is given for an equilibrium."]}, "run_times": ["r²SCAN relaxation of the perfect supercell, in our DFT code (108 atoms): 48 s on 16 vCPUs (AMD EPYC).", "r²SCAN single points at the full cutoff, on the fine mesh with a search for lower electronic states, and on the coarse mesh, in our DFT code, 3 runs (108 atoms): 36 to 41 s each on one H100.", "single points in PBEsol, RPBE, optB86b-vdW, in our DFT code, 3 runs (108 atoms): 11 to 27 s each on one H100.", "relaxations of a reference crystal or molecule in each functional, in our DFT code, 8 runs (1 to 2 atoms): 6 to 19 s each on 8 vCPUs (AMD EPYC).", "a search for single sites' forms with the learned potential PET-OMat-S 1.0, which only proposes structures, 2 runs (108 atoms): 47 to 49 s each on 4 vCPUs (AMD EPYC).", "r²SCAN relaxations of one site, in our DFT code, 2 runs (108 atoms): 117 to 182 s each on 8 vCPUs (AMD EPYC 9755)."]}